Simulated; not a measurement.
{"material": "amorphous As₂₁Si₁₀Se₄₂.₈Te₂₆.₂", "family": "chalcogenide glasses", "design": {"Ge": 0, "As": 21, "Sb": 0, "Si": 10, "Ga": 0, "chalcogens": {"Se": 62, "Te": 38}}, "nominal_atomic_percent": {"As": 21, "Si": 10, "Se": 42.78, "Te": 26.22}, "method": "One small cell of this glass, which a learned potential quenched from the melt. r²SCAN-D3 in the DFT code relaxed the atoms without spin, in a cell whose volume the potential had set, and HSE06 was run on the result. A gap lies between a cell's highest filled and lowest empty levels at Γ. The gap without tail states leaves about four orbitals per hundred atoms out of each band. The formation energy is from the elements' crystals, with no correction. The quench is many orders of magnitude faster than any real melt's, and the glass has no hydrogen or pores, so a deposited film may be denser or lighter. This composition may crystallise or unmix when it is really melted. In tests r²SCAN-D3 lowered the potential's resting cells by 20 to 75 meV/atom, so the potential's structures are approximate.", "check_against_measurements": "None of these values has been checked against measurements.", "atoms_in_the_cell": {"As": 18, "Se": 35, "Si": 8, "Te": 22}, "shows_crystalline_order": false, "formation_energy_ev_per_atom": -0.072, "r2scan_gap_ev": 1.015, "r2scan_gap_without_tail_states_ev": 1.49, "hse06_gap_ev": 1.386, "hse06_gap_without_tail_states_ev": 1.941, "relaxation": {"converged": true, "steps": 10, "energy_change_ev": -2.113, "largest_force_left_ev_per_angstrom": 0.053}, "structure_from_the_learned_potential": {"cubic_cell_side_angstrom": 13.947, "positions_angstrom": {"As": [[7.39, 6.426, 5.726], [3.075, 1.58, 13.323], [11.597, 8.079, 12.845], [5.338, 4.663, 8.856], [8.733, 1.594, 3.332], [4.382, 5.248, 4.631], [5.28, 12.871, 10.346], [4.477, 11.961, 13.858], [6.53, 4.708, 12.284], [10.369, 9.9, 11.672], [9.764, 6.409, 12.622], [2.15, 0.481, 3.664], [8.674, 11.077, 6.555], [2.967, 7.012, 1.431], [0.859, 13.453, 11.55], [13.004, 1.352, 5.794], [1.066, 9.677, 0.727], [11.662, 12.219, 9.473]], "Se": [[4.532, 13.94, 3.713], [8.981, 13.413, 7.033], [2.551, 1.14, 11.007], [9.278, 3.57, 2.023], [5.796, 13.554, 12.609], [5.095, 11.534, 6.674], [6.387, 0.823, 9.288], [3.735, 6.731, 13.08], [3.706, 1.017, 7.216], [5.804, 3.944, 0.533], [1.75, 11.557, 9.108], [1.389, 7.762, 8.502], [12.371, 11.245, 11.536], [6.344, 6.184, 3.583], [12.785, 10.588, 1.024], [8.864, 6.948, 0.862], [1.807, 9.926, 3.029], [3.097, 4.497, 7.92], [9.41, 7.419, 4.783], [7.199, 11.416, 9.88], [6.871, 8.286, 11.81], [12.884, 7.457, 10.874], [11.442, 1.897, 7.549], [6.962, 2.482, 4.744], [3.438, 7.356, 5.435], [1.689, 12.607, 5.253], [3.813, 10.392, 12.12], [10.518, 5.044, 9.166], [7.369, 0.645, 1.541], [4.692, 3.821, 11.025], [5.094, 7.085, 8.985], [11.009, 10.53, 6.353], [0.673, 7.283, 0.766], [13.833, 3.995, 9.708], [5.889, 9.117, 1.168]], "Si": [[12.224, 3.976, 8.066], [12.215, 5.269, 10.701], [8.164, 13.354, 9.176], [7.769, 8.734, 13.87], [7.702, 2.695, 0.627], [4.978, 8.643, 13.052], [3.253, 6.757, 7.641], [3.848, 13.203, 5.763]], "Te": [[2.14, 13.209, 0.349], [10.647, 8.074, 6.912], [11.585, 4.531, 13.041], [0.022, 13.469, 8.798], [0.094, 8.519, 4.288], [9.183, 10.828, 13.826], [8.105, 11.375, 3.999], [13.055, 1.451, 12.367], [10.098, 0.089, 10.661], [0.947, 3.006, 0.047], [11.253, 0.194, 0.185], [12.524, 3.364, 4.156], [11.756, 9.125, 2.828], [8.379, 3.977, 6.214], [5.621, 10.326, 4.445], [11.55, 13.492, 4.475], [8.275, 2.68, 12.13], [2.758, 4.642, 2.545], [13.045, 0.211, 2.269], [2.328, 2.415, 5.535], [1.399, 9.952, 7.122], [13.038, 5.278, 6.035]]}}, "structure_relaxed_by_dft": {"cubic_cell_side_angstrom": 13.947, "positions_angstrom": {"As": [[7.748, 6.424, 5.701], [3.111, 1.731, 13.324], [11.668, 8.034, 12.856], [5.104, 4.777, 8.818], [8.669, 1.726, 3.519], [4.574, 5.485, 4.805], [5.31, 12.787, 10.394], [4.428, 11.954, 13.872], [6.493, 4.605, 12.225], [10.422, 9.853, 11.758], [9.814, 6.38, 12.662], [2.139, 0.744, 3.516], [8.71, 10.874, 6.495], [3.111, 7.091, 1.426], [0.785, 13.443, 11.773], [13.006, 1.369, 5.762], [1.189, 9.591, 0.82], [11.501, 12.105, 9.526]], "Se": [[4.461, 0.037, 3.422], [9.076, 13.213, 7.013], [2.344, 1.18, 11.054], [9.263, 3.604, 2.105], [5.804, 13.49, 12.662], [5.048, 11.853, 6.68], [6.364, 0.737, 9.299], [3.933, 6.687, 13.107], [3.94, 1.357, 6.894], [5.827, 3.919, 0.48], [1.556, 11.665, 8.991], [1.183, 7.93, 8.37], [12.437, 11.131, 11.505], [6.513, 6.34, 3.667], [12.991, 10.614, 0.995], [8.799, 6.782, 0.86], [1.703, 9.908, 3.179], [2.809, 4.724, 8.023], [9.993, 6.85, 4.857], [7.191, 11.316, 9.82], [7.043, 8.319, 11.839], [12.651, 7.424, 10.725], [11.32, 1.806, 7.493], [6.696, 2.506, 4.694], [3.344, 7.504, 5.448], [1.685, 12.911, 5.117], [3.833, 10.337, 12.168], [10.432, 4.803, 9.256], [7.58, 0.631, 1.624], [4.549, 3.832, 10.984], [4.995, 7.232, 8.945], [11.048, 10.32, 6.412], [0.79, 7.214, 0.79], [13.749, 3.905, 9.822], [5.957, 9.194, 1.165]], "Si": [[12.181, 3.807, 8.122], [12.144, 5.195, 10.776], [8.132, 13.253, 9.105], [7.865, 8.692, 0.005], [7.764, 2.691, 0.636], [5.116, 8.622, 13.05], [3.123, 6.96, 7.65], [3.857, 13.426, 5.565]], "Te": [[2.021, 13.17, 0.273], [10.766, 7.899, 7.051], [11.695, 4.602, 13.198], [13.713, 13.432, 8.729], [0.037, 8.36, 4.222], [9.328, 10.737, 0.057], [7.981, 11.238, 3.984], [12.954, 1.307, 12.551], [10.047, 0.134, 10.567], [1.421, 3.452, 0.107], [10.847, 0.084, 13.794], [12.632, 3.257, 3.983], [11.715, 9.244, 2.718], [8.092, 3.814, 6.321], [5.601, 10.172, 4.829], [11.91, 13.314, 4.4], [8.349, 2.699, 12.168], [3.035, 4.751, 2.662], [12.651, 0.627, 2.041], [2.346, 2.64, 5.331], [0.946, 10.051, 6.965], [13.317, 4.935, 6.188]]}}, "run_times": ["a learned potential's quench at 0.5 K/ps in LAMMPS, 4 melts to a run, 4 runs (400 to 401 atoms): 5,576 to 8,254 s each on 4 vCPUs (AMD EPYC).", "a learned potential's quench of 6 small cells in LAMMPS (79 atoms): 217 s on 4 vCPUs (AMD EPYC).", "r²SCAN-D3 relaxation, 6 runs (77 to 83 atoms): 115 to 254 s each on 16 vCPUs (AMD EPYC, Intel Xeon).", "r²SCAN-D3 single point, 6 runs (77 to 83 atoms): 11 to 36 s each on 16 vCPUs (AMD EPYC).", "HSE06 single point, 6 runs (77 to 83 atoms): 24 to 56 s each on 16 vCPUs (AMD EPYC)."]}